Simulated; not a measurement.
{"series": "Thermal ALD from IrF6 and SiH4", "what_changes": "the film or its face", "about": "These values are gathered from the members' own records, and the series may have further members that aren't given here. A pair of members is compared in the methods that have both. The methods disagree on it if two put it in opposite orders, each by more than any stated margin, and it's otherwise too close to tell if one is within that margin. Signs are counted likewise. A percentage is null where the mean size is within the margin. Agreement between methods doesn't show that they're right.", "quantities": [{"quantity": "the lowest temperature at which the film grows, limited or not, in K", "methods_and_checks": ["Our own mean-field simulations of thermal ALD on one face of the film, every 25 °C from 50 to 650 °C, with rate constants from plane-wave DFT: rev-vdW-DF2's structures and vibrations, and each functional's single points. Doses are 10 Pa of the precursor for 2 s and 100 Pa of each co-reactant for 10 s. optB88-vdW is close kin to rev-vdW-DF2, and RPBE has no dispersion, which can give a molecule a false barrier to landing. The model has only the film's own surface and buries free carbon only where a quantity says so, so it can miss the decomposition that ends a real window. It assumes that by-products never return, so that an uphill cycle can run, that a dose of Si or B limits itself, and that just one layer of a compound film can react in a cycle, and mixes freely. It also assumes that H and a co-reactant's own species don't crowd the precursor's, though in DFT's layers they do. Many windows rest on that, so a note gives rev-vdW-DF2's value with shared crowding where it differs. Each cycle has its own list of steps, whose choice can change a carbon-bearing precursor's growth hundreds of times, and decide whether there is any. A full layer can jam, since a step's products need their whole size in it, which can give a false lack of growth. Growth can be very sensitive to those sizes: making one residue 7% smaller cut one cycle's a hundredfold, and giving fragments that differ only in H their own sizes, in place of one, moved some onsets by over 200 K, in several functionals alike. Growth counts as the film's where it's near its composition, the precursor doesn't go on depositing with its residues, and no one foreign solid stays favoured, with over one atom a nm² of its foreign elements on the face, through all the doses (in unlimited growth, the precursor's) of the last cycle, or of most of the last ones where they swing. One usually is after some dose, so a real film may be impure. Growth doesn't count as self-limited where a longer dose of the precursor, or of a co-reactant with Al or Zn, was found to raise the deposit steeply, to several layers. All four functionals put every checked deposition from a halide, a carbonyl or RuO4 too far uphill, by about half of its enthalpy's mean size, so a lack of growth, or etching, may be false even where they agree. This model missed our pass mark against published processes (70% of each outcome right, and temperatures within 50 K, better than guessing their median and 75% in order). So did an earlier version, whose cases guided its changes. It ran at its own doses, on flat faces, and is fitted to no case, but wasn't built blind to any. Growth counted, self-limited or not, at any temperature that the paper tried, unless one foreign solid stayed favoured. The figures are rev-vdW-DF2's. Its new cases are too few for a pass. Of 6 processes that grew the metal, it grew it in 3, but all of those are just old cases with one more dose. In 6 that grew an oxide or a nitride, it grew no metal, but nothing else either. For 7 precursors, its temperatures of decomposition were a mean 219 K from the published ones (42% of the absolute temperature; +162 K with its sign), or 120 K (23%; +40 K) if their carbon can become graphite, against 85 K for guessing their median. Many of the published ones are only upper bounds, and one is disputed. On the old cases, which are no test of the changes, it grew the metal in 19 of the 24 that did (RPBE in 4, and rev-vdW-DF2 in 2 if every adsorbate crowds every other), and wrongly in 3 of the 11 that didn't. It was off by 78 K (16%; +58 K) in 18 lowest reported temperatures of growth, against 47 K for guessing, and by 267 K (50%; +255 K) in 8 of decomposition, or 126 K (24%; +37 K) with graphite, against 86 K. Temperatures outside 50 to 650 °C count as those ends, and without graphite 9 of the 15 precursors didn't decompose below 650 °C. Most of the processes that grew the metal burn the ligands of Ru, Rh or Ir, and none confirms the model's growth from a chloride, or of a silicide or an aluminide. The model also missed our pass mark on published processes for Co, Cu, Ni, Pt, W and four nitrides, with no silicide or aluminide among them. They were listed beforehand, but the model was then changed after runs on closely related cycles, and a few weren't calculated. In rev-vdW-DF2 it grew the metal in 13 of 15 that did (7 if every adsorbate crowds every other, and 4 in RPBE), though two of those were only a Cu precursor's own decomposition. The count stayed at 13 until more of nitrogen's steps were added, which made it 14, but that came after these results had been seen, so the gain is no test. It grew the metal in just 2 of 12 more that had been set aside as poorer tests. It grew a conducting nitride in 2 of 10 that did, and only from 450 °C. Of 28 that gave an oxide, another nitride or nothing, it wrongly grew the conductor in 11 (4 with that crowding), and nothing in 14. With O₂ or O₃ as the only co-reactant, all 12 processes of Co, Cu, Ni and W really gave oxides, but it gave the metal in 7. It was off by a mean 122 K (23% of the absolute temperature; +89 K with its sign) in 11 lowest reported temperatures of growth, most of all on the nitrides, against 79 K for guessing their median. In 11 temperatures of decomposition, many only bounds and none on Cu or Ni, it was off by 264 K (51%; +264 K), or 135 K (26%; +84 K) with graphite, against 66 K. Those figures count as 650 °C the 2 that didn't grow below that, and the 7 that didn't decompose (1 with graphite)."], "members": [{"member": "Ir(100)", "note": "With shared crowding, none. The cycles already deposit from 523 K in RPBE (solid IrSi), and only the favouring of that solid keeps this from counting. How much of it would form wasn't calculated. At 350 °C rev-vdW-DF2 favours solid IrF3 after IrF6, by 0.03 eV an atom; and Si after SiH4, by 2.86 eV an atom. The model keeps such atoms on top, for another dose to remove, so a real film may be less pure, or that solid. IrF4 or IrF5 leaves as fast as its vapour pressure in the model allows at 100 °C in rev-vdW-DF2; 50 °C in optB88-vdW. That rate is an upper bound, and the pressure can be several powers of ten off, so any etching, onset or end of growth there is unsure. Up to 400 °C the film is etched as IrF4 in only some functionals (300 to 400 °C in RPBE), so that may be their error.", "rev-vdW-DF2": 548.0, "r²SCAN+rVV10": 598.0, "optB88-vdW": 448.0, "RPBE": 548.0}, {"member": "Ir(111)", "note": "With shared crowding, none. At 375 °C rev-vdW-DF2 favours solid Si after SiH4, by 2.37 eV an atom. The model keeps such atoms on top, for another dose to remove, so a real film may be less pure, or that solid. IrF4 or IrF5 leaves as fast as its vapour pressure in the model allows at 100 °C in rev-vdW-DF2; 50 °C in r²SCAN+rVV10. That rate is an upper bound, and the pressure can be several powers of ten off, so any etching, onset or end of growth there is unsure. Up to 400 °C the film is etched as IrF4 in only some functionals (350 to 400 °C in RPBE), so that may be their error.", "rev-vdW-DF2": 598.0, "r²SCAN+rVV10": 673.0, "optB88-vdW": 598.0, "RPBE": 598.0}, {"member": "Ir(211)", "note": "None up to 923 K in RPBE. Perhaps lower in rev-vdW-DF2, r²SCAN+rVV10 and optB88-vdW. With shared crowding, none. At 125 °C rev-vdW-DF2 favours solid Ir4Si5 after SiH4, by 1.00 eV an atom. The model keeps such atoms on top, for another dose to remove, so a real film may be less pure, or that solid. In the model all sites are alike, and each fragment and top has the best place that was found, so on this face every site can act as the step's edge, and the terraces have no paths of their own. IrF4 leaves as fast as its vapour pressure in the model allows at 50 to 75 °C in r²SCAN+rVV10; 50 °C in optB88-vdW. That rate is an upper bound, and the pressure can be several powers of ten off, so any etching, onset or end of growth there is unsure.", "rev-vdW-DF2": 323.0, "r²SCAN+rVV10": 323.0, "optB88-vdW": 323.0}, {"member": "IrSi(011)", "note": "None up to 923 K in optB88-vdW. With shared crowding, none. At 75 °C in rev-vdW-DF2; 125 °C in r²SCAN+rVV10; 175 °C in RPBE the deposit's ratio of Si to Ir is over an eighth off 1, so some or all of it is another silicide or the metal, though it counts as IrSi. IrF4 leaves as fast as its vapour pressure in the model allows at 50 °C in r²SCAN+rVV10; 50 to 75 °C in optB88-vdW. That rate is an upper bound, and the pressure can be several powers of ten off, so any etching, onset or end of growth there is unsure. In rev-vdW-DF2 at 75 °C more of the metal goes into Ir4Si5 than into IrSi. It counts as the film because the whole deposit is within 9 at.% of its composition. In rev-vdW-DF2 at 75 to 400 °C a dose converts or removes nearly all of the main solid in the one layer within reach, so with a deeper reach it might go on. Near or below the simulated amounts of F*, DFT's layers rebuild the face or react, so their saturation is unsure, and a real face may go on reacting.", "rev-vdW-DF2": 348.0, "r²SCAN+rVV10": 398.0, "RPBE": 423.0}], "agreement": {"margin": 25.0, "all methods but RPBE": {"on_each_member's_sign": {"agree": 4, "disagree": 0}, "on_each_pair's_order": {"agree": 5, "disagree": 0, "too_close_to_tell": 1}}, "all methods": {"on_each_member's_sign": {"agree": 4, "disagree": 0}, "on_each_pair's_order": {"agree": 5, "disagree": 0, "too_close_to_tell": 1}}, "r²SCAN+rVV10 against rev-vdW-DF2": {"on_each_member's_sign": {"agree": 4, "disagree": 0}, "on_each_pair's_order": {"agree": 5, "disagree": 0, "too_close_to_tell": 1}, "mean_difference": 43.8, "mean_absolute_difference_as_percent_of_the_mean_size": 9.6, "mean_absolute_difference_in_changes_between_members_as_percent_of_their_mean_size": 22.0}, "optB88-vdW against rev-vdW-DF2": {"on_each_member's_sign": {"agree": 3, "disagree": 0}, "on_each_pair's_order": {"agree": 3, "disagree": 0}, "mean_difference": -33.3, "mean_absolute_difference_as_percent_of_the_mean_size": 6.8, "mean_absolute_difference_in_changes_between_members_as_percent_of_their_mean_size": 36.4}, "RPBE against rev-vdW-DF2": {"on_each_member's_sign": {"agree": 3, "disagree": 0}, "on_each_pair's_order": {"agree": 3, "disagree": 0}, "mean_difference": 25.0, "mean_absolute_difference_as_percent_of_the_mean_size": 5.0, "mean_absolute_difference_in_changes_between_members_as_percent_of_their_mean_size": 30.0}}}, {"quantity": "the width of the film's window of self-limited growth up to 400 °C, in K (25 for each temperature in it)", "methods_and_checks": ["Our own mean-field simulations of thermal ALD on one face of the film, every 25 °C from 50 to 650 °C, with rate constants from plane-wave DFT: rev-vdW-DF2's structures and vibrations, and each functional's single points. Doses are 10 Pa of the precursor for 2 s and 100 Pa of each co-reactant for 10 s. optB88-vdW is close kin to rev-vdW-DF2, and RPBE has no dispersion, which can give a molecule a false barrier to landing. The model has only the film's own surface and buries free carbon only where a quantity says so, so it can miss the decomposition that ends a real window. It assumes that by-products never return, so that an uphill cycle can run, that a dose of Si or B limits itself, and that just one layer of a compound film can react in a cycle, and mixes freely. It also assumes that H and a co-reactant's own species don't crowd the precursor's, though in DFT's layers they do. Many windows rest on that, so a note gives rev-vdW-DF2's value with shared crowding where it differs. Each cycle has its own list of steps, whose choice can change a carbon-bearing precursor's growth hundreds of times, and decide whether there is any. A full layer can jam, since a step's products need their whole size in it, which can give a false lack of growth. Growth can be very sensitive to those sizes: making one residue 7% smaller cut one cycle's a hundredfold, and giving fragments that differ only in H their own sizes, in place of one, moved some onsets by over 200 K, in several functionals alike. Growth counts as the film's where it's near its composition, the precursor doesn't go on depositing with its residues, and no one foreign solid stays favoured, with over one atom a nm² of its foreign elements on the face, through all the doses (in unlimited growth, the precursor's) of the last cycle, or of most of the last ones where they swing. One usually is after some dose, so a real film may be impure. Growth doesn't count as self-limited where a longer dose of the precursor, or of a co-reactant with Al or Zn, was found to raise the deposit steeply, to several layers. All four functionals put every checked deposition from a halide, a carbonyl or RuO4 too far uphill, by about half of its enthalpy's mean size, so a lack of growth, or etching, may be false even where they agree. This model missed our pass mark against published processes (70% of each outcome right, and temperatures within 50 K, better than guessing their median and 75% in order). So did an earlier version, whose cases guided its changes. It ran at its own doses, on flat faces, and is fitted to no case, but wasn't built blind to any. Growth counted, self-limited or not, at any temperature that the paper tried, unless one foreign solid stayed favoured. The figures are rev-vdW-DF2's. Its new cases are too few for a pass. Of 6 processes that grew the metal, it grew it in 3, but all of those are just old cases with one more dose. In 6 that grew an oxide or a nitride, it grew no metal, but nothing else either. For 7 precursors, its temperatures of decomposition were a mean 219 K from the published ones (42% of the absolute temperature; +162 K with its sign), or 120 K (23%; +40 K) if their carbon can become graphite, against 85 K for guessing their median. Many of the published ones are only upper bounds, and one is disputed. On the old cases, which are no test of the changes, it grew the metal in 19 of the 24 that did (RPBE in 4, and rev-vdW-DF2 in 2 if every adsorbate crowds every other), and wrongly in 3 of the 11 that didn't. It was off by 78 K (16%; +58 K) in 18 lowest reported temperatures of growth, against 47 K for guessing, and by 267 K (50%; +255 K) in 8 of decomposition, or 126 K (24%; +37 K) with graphite, against 86 K. Temperatures outside 50 to 650 °C count as those ends, and without graphite 9 of the 15 precursors didn't decompose below 650 °C. Most of the processes that grew the metal burn the ligands of Ru, Rh or Ir, and none confirms the model's growth from a chloride, or of a silicide or an aluminide. The model also missed our pass mark on published processes for Co, Cu, Ni, Pt, W and four nitrides, with no silicide or aluminide among them. They were listed beforehand, but the model was then changed after runs on closely related cycles, and a few weren't calculated. In rev-vdW-DF2 it grew the metal in 13 of 15 that did (7 if every adsorbate crowds every other, and 4 in RPBE), though two of those were only a Cu precursor's own decomposition. The count stayed at 13 until more of nitrogen's steps were added, which made it 14, but that came after these results had been seen, so the gain is no test. It grew the metal in just 2 of 12 more that had been set aside as poorer tests. It grew a conducting nitride in 2 of 10 that did, and only from 450 °C. Of 28 that gave an oxide, another nitride or nothing, it wrongly grew the conductor in 11 (4 with that crowding), and nothing in 14. With O₂ or O₃ as the only co-reactant, all 12 processes of Co, Cu, Ni and W really gave oxides, but it gave the metal in 7. It was off by a mean 122 K (23% of the absolute temperature; +89 K with its sign) in 11 lowest reported temperatures of growth, most of all on the nitrides, against 79 K for guessing their median. In 11 temperatures of decomposition, many only bounds and none on Cu or Ni, it was off by 264 K (51%; +264 K), or 135 K (26%; +84 K) with graphite, against 66 K. Those figures count as 650 °C the 2 that didn't grow below that, and the 7 that didn't decompose (1 with graphite)."], "members": [{"member": "Ir(100)", "note": "With shared crowding, 0 K. At 350 °C rev-vdW-DF2 favours solid IrF3 after IrF6, by 0.03 eV an atom; and Si after SiH4, by 2.86 eV an atom. The model keeps such atoms on top, for another dose to remove, so a real film may be less pure, or that solid. IrF4 or IrF5 leaves as fast as its vapour pressure in the model allows at 100 °C in rev-vdW-DF2; 50 °C in optB88-vdW. That rate is an upper bound, and the pressure can be several powers of ten off, so any etching, onset or end of growth there is unsure. Up to 400 °C the film is etched as IrF4 in only some functionals (300 to 400 °C in RPBE), so that may be their error.", "rev-vdW-DF2": 150.0, "r²SCAN+rVV10": 100.0, "optB88-vdW": 125.0, "RPBE": 25.0}, {"member": "Ir(111)", "note": "With shared crowding, 0 K. At 375 °C rev-vdW-DF2 favours solid Si after SiH4, by 2.37 eV an atom. The model keeps such atoms on top, for another dose to remove, so a real film may be less pure, or that solid. IrF4 or IrF5 leaves as fast as its vapour pressure in the model allows at 100 °C in rev-vdW-DF2; 50 °C in r²SCAN+rVV10. That rate is an upper bound, and the pressure can be several powers of ten off, so any etching, onset or end of growth there is unsure. Up to 400 °C the film is etched as IrF4 in only some functionals (350 to 400 °C in RPBE), so that may be their error.", "rev-vdW-DF2": 100.0, "r²SCAN+rVV10": 25.0, "optB88-vdW": 100.0, "RPBE": 25.0}, {"member": "Ir(211)", "note": "With shared crowding, 0 K. At 125 °C rev-vdW-DF2 favours solid Ir4Si5 after SiH4, by 1.00 eV an atom. The model keeps such atoms on top, for another dose to remove, so a real film may be less pure, or that solid. In the model all sites are alike, and each fragment and top has the best place that was found, so on this face every site can act as the step's edge, and the terraces have no paths of their own. IrF4 leaves as fast as its vapour pressure in the model allows at 50 to 75 °C in r²SCAN+rVV10; 50 °C in optB88-vdW. That rate is an upper bound, and the pressure can be several powers of ten off, so any etching, onset or end of growth there is unsure.", "rev-vdW-DF2": 150.0, "r²SCAN+rVV10": 350.0, "optB88-vdW": 175.0, "RPBE": 0.0}, {"member": "IrSi(011)", "note": "With shared crowding, 0 K. At 75 °C in rev-vdW-DF2; 125 °C in r²SCAN+rVV10; 175 °C in RPBE the deposit's ratio of Si to Ir is over an eighth off 1, so some or all of it is another silicide or the metal, though it counts as IrSi. IrF4 leaves as fast as its vapour pressure in the model allows at 50 °C in r²SCAN+rVV10; 50 to 75 °C in optB88-vdW. That rate is an upper bound, and the pressure can be several powers of ten off, so any etching, onset or end of growth there is unsure. In rev-vdW-DF2 at 75 °C more of the metal goes into Ir4Si5 than into IrSi. It counts as the film because the whole deposit is within 9 at.% of its composition. In rev-vdW-DF2 at 75 to 400 °C a dose converts or removes nearly all of the main solid in the one layer within reach, so with a deeper reach it might go on. Near or below the simulated amounts of F*, DFT's layers rebuild the face or react, so their saturation is unsure, and a real face may go on reacting.", "rev-vdW-DF2": 25.0, "r²SCAN+rVV10": 25.0, "optB88-vdW": 0.0, "RPBE": 50.0}], "agreement": {"margin": 25.0, "all methods but RPBE": {"on_each_member's_sign": {"agree": 2, "disagree": 0, "too_close_to_tell": 2}, "on_each_pair's_order": {"agree": 3, "disagree": 0, "too_close_to_tell": 3}}, "all methods": {"on_each_member's_sign": {"agree": 0, "disagree": 0, "too_close_to_tell": 4}, "on_each_pair's_order": {"agree": 0, "disagree": 1, "too_close_to_tell": 5}}, "r²SCAN+rVV10 against rev-vdW-DF2": {"on_each_member's_sign": {"agree": 2, "disagree": 0, "too_close_to_tell": 2}, "on_each_pair's_order": {"agree": 4, "disagree": 0, "too_close_to_tell": 2}, "mean_difference": 18.8, "mean_absolute_difference_as_percent_of_the_mean_size": 76.5, "mean_absolute_difference_in_changes_between_members_as_percent_of_their_mean_size": 205.9}, "optB88-vdW against rev-vdW-DF2": {"on_each_member's_sign": {"agree": 3, "disagree": 0, "too_close_to_tell": 1}, "on_each_pair's_order": {"agree": 4, "disagree": 0, "too_close_to_tell": 2}, "mean_difference": -6.25, "mean_absolute_difference_as_percent_of_the_mean_size": 17.6, "mean_absolute_difference_in_changes_between_members_as_percent_of_their_mean_size": 41.2}, "RPBE against rev-vdW-DF2": {"on_each_member's_sign": {"agree": 0, "disagree": 0, "too_close_to_tell": 4}, "on_each_pair's_order": {"agree": 0, "disagree": 1, "too_close_to_tell": 5}, "mean_difference": -81.2, "mean_absolute_difference_as_percent_of_the_mean_size": 88.2, "mean_absolute_difference_in_changes_between_members_as_percent_of_their_mean_size": 135.3}}}]}